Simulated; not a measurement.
{"property": "segregation of a dopant, solute or vacancy to a planar fault", "host": "GaSb", "host_structure": "zinc-blende", "fault": "coherent twin boundary on (1 1 1)", "guest": "Bi on a site of Sb, neutral", "series": ["Guests on sites of Sb at the coherent twin boundary on (1 1 1) in zinc-blende GaSb"], "definition": "A segregation energy is that of the cell with the guest at a site, less that with it at the reference, 8.4 Å from the fault's middle. A negative one means that the fault binds the guest. The twin is a rotated one, which keeps the crystal's polarity. The record is for this charge alone, which needn't be the stable one.", "method": "r²SCAN, with plane waves and PAW, in a fixed periodic cell of 240 sites, in which the faults lie 18 Å apart and the guest 15.0 Å from its images. The learned potential PET-MAD, which knows no charge, relaxed 20 starts, with the guest or its neighbours pushed off each site. r²SCAN relaxed every atom, from each ideal site, shaken and without symmetry. The plane waves faded out smoothly about a cutoff of 360 eV, with Gaussian smearing of 0.01 eV, and energies are taken to zero width. The k-mesh was 2×2×1, shifted off Γ. The DFT code's search for lower electronic states ran on each final structure, and included magnetic ones. HSE06 and PBEsol repeated the main sites as single points on r²SCAN's structures, at 300 and 300 eV. The structures were scaled by 0.997 for PBEsol, which brings the pure host to that functional's own volume. There is no spin–orbit coupling, and no vibration or temperature. Neighbours are listed out to 3.24 Å, or to 1.22 times the nearest one's distance if that is more.", "known_errors": "No segregation energy has been checked against a measurement. Wider or longer cells moved ten guests' energies by 0.003 eV (3%) on average, and at most by 0.019. A search with about three times the starts, and harder shakes, changed one of 32 cases drawn at random by over 0.01 eV: an interstitial H, by 0.08. None of those guests had a lone pair.", "segregation_energy_on_the_site_nearest_the_fault's_middle_eV": {"r2SCAN": -0.01, "HSE06": -0.009, "PBEsol": -0.009}, "agreement": "Every method is within 0.01 of zero.", "sites": [{"height_ang": 1.34, "segregation_energy_eV": {"r2SCAN": -0.01, "HSE06": -0.009, "PBEsol": -0.009}, "r2SCAN": {"without_the_guest": {"stacking": "hexagonal", "neighbours_ang": "3 Ga at 2.656, 1 Ga at 2.672", "bader_charge_e": -0.38}, "neighbours_ang": "3 Ga at 2.718, 1 Ga at 2.733", "move_off_the_site_ang": 0.0, "bader_charge_e": -0.3, "gap_on_a_mesh_that_misses_the_band_edges_eV": 1.11}}, {"height_ang": -2.22, "segregation_energy_eV": {"r2SCAN": 0.004, "HSE06": 0.004, "PBEsol": 0.005}, "r2SCAN": {"without_the_guest": {"stacking": "cubic", "neighbours_ang": "4 Ga at 2.656", "bader_charge_e": -0.38}, "neighbours_ang": "4 Ga at 2.717", "move_off_the_site_ang": 0.01, "bader_charge_e": -0.3, "gap_on_a_mesh_that_misses_the_band_edges_eV": 1.11}}, {"height_ang": 4.88, "segregation_energy_eV": {"r2SCAN": 0.002}, "r2SCAN": {"without_the_guest": {"stacking": "cubic", "neighbours_ang": "4 Ga at 2.654", "bader_charge_e": -0.38}, "neighbours_ang": "4 Ga at 2.715", "move_off_the_site_ang": 0.0, "bader_charge_e": -0.29, "gap_on_a_mesh_that_misses_the_band_edges_eV": 1.12}}, {"height_ang": -5.76, "segregation_energy_eV": {"r2SCAN": 0.0}, "r2SCAN": {"without_the_guest": {"stacking": "cubic", "neighbours_ang": "4 Ga at 2.655", "bader_charge_e": -0.38}, "neighbours_ang": "4 Ga at 2.716", "move_off_the_site_ang": 0.0, "bader_charge_e": -0.3, "gap_on_a_mesh_that_misses_the_band_edges_eV": 1.12}}, {"height_ang": 8.42, "role": "the reference", "stands_at_eV": 0.0, "r2SCAN": {"without_the_guest": {"stacking": "cubic", "neighbours_ang": "4 Ga at 2.655", "bader_charge_e": -0.38}, "neighbours_ang": "4 Ga at 2.716", "move_off_the_site_ang": 0.0, "bader_charge_e": -0.3, "gap_on_a_mesh_that_misses_the_band_edges_eV": 1.12}}], "change_in_the_fault's_energy_for_each_percent_of_those_sites_mJ_per_m2": {"about": "It's an estimate for dilute guests spread at random, with no segregation. One part sums the energies on the 3 atomic planes of Sb nearest the fault, and is uncertain by about 0.1, from the reference alone. The other is from the fault's own stress, as each per cent changes the lattice by +0.034%, taken as alike along all axes.", "r2SCAN": 0.1, "its_parts": {"from_the_sites": 0.0, "from_the_lattice": 0.1}}, "relaxation_volume_at_the_reference_from_the_cell's_pressure_r2SCAN_ang3": 5.9, "clean_fault_r2SCAN": {"energy_mJ_per_m2": 21.5, "expansion_along_the_normal_ang": 0.014, "volume_for_each_site_ang3": 28.85}, "perfect_crystal_r2SCAN": {"space_group": "F-43m (216)", "unstrained_cell_to_which_the_indices_refer": {"a_ang": 6.132, "b_ang": 6.132, "c_ang": 6.132, "alpha": 90.0, "beta": 90.0, "gamma": 90.0}, "bulk_modulus_at_fixed_shape_and_sites_GPa": 54, "unstrained_gap_eV": 0.42}, "structures_r2SCAN": {"about": "The atoms are those nearest the guest, in Å from it, with z along the fault's normal.", "cell_ang": [[13.009, -7.511, 0.0], [0.0, 15.021, 0.0], [0.0, 0.0, 35.433]], "at_a_height_of_1.34_ang": ["Bi 0.000 0.000 0.000", "Ga 2.217 1.280 0.911", "Ga -0.001 -2.560 0.912", "Ga -2.218 1.281 0.911", "Ga 0.002 0.002 -2.733", "Sb -2.175 -3.769 0.003", "Sb 2.175 -3.769 0.003", "Sb -4.352 0.002 0.003", "Sb 2.177 3.769 0.003", "Sb 4.353 0.002 0.003", "Sb -2.177 3.769 0.002", "Sb 2.177 1.257 3.558", "Sb 0.001 -2.513 3.558", "Sb -2.176 1.257 3.558", "Sb 0.001 -2.512 -3.574", "Sb -2.176 1.258 -3.574", "Sb 2.178 1.258 -3.574"], "at_the_reference": ["Bi 0.000 0.000 0.000", "Ga 2.216 1.280 0.906", "Ga -0.001 -2.560 0.907", "Ga -2.217 1.280 0.907", "Ga 0.000 0.000 -2.717", "Sb 2.176 -3.768 0.000", "Sb 2.176 3.769 0.000", "Sb 4.352 0.000 0.000", "Sb -2.177 -1.257 -3.553", "Sb -2.176 -3.769 0.001", "Sb -4.352 0.000 0.001", "Sb -2.176 3.769 0.000", "Sb 2.178 -1.257 -3.553", "Sb 0.001 2.514 -3.553", "Sb 2.176 1.257 3.555", "Sb 0.000 -2.513 3.556", "Sb -2.177 1.257 3.556"]}, "run_times": ["r²SCAN relaxation of the perfect crystal, in the DFT code (2 atoms): 9 s on 8 vCPUs (AMD EPYC).", "r²SCAN relaxation of a fault, with single points of it and of the perfect crystal, in the DFT code (20 atoms): 244 s on 16 vCPUs (Intel Xeon).", "a search of a guest's sites and forms on the learned potential PET-MAD (240 atoms): 84 s on 16 vCPUs (Intel Xeon).", "r²SCAN runs of the wide cell without a guest, in the DFT code, 2 runs (240 atoms): 93 to 748 s each on 16 vCPUs (AMD EPYC 9755, Intel Xeon).", "r²SCAN relaxation and single point of a guest at one site, in the DFT code, 5 runs (240 atoms): 998 to 2,414 s each on 16 vCPUs (AMD EPYC, Intel Xeon).", "HSE06 single points on r²SCAN's structures, in the DFT code (240 atoms): 128 s on one H100.", "PBEsol search for the perfect crystal's volume, in the DFT code (2 atoms): 5 s on 8 vCPUs (AMD EPYC).", "PBEsol single points on r²SCAN's structures, in the DFT code, 3 runs (240 atoms): 18 s each on one H100."]}